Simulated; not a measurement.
{"property": "segregation of a dopant, solute or vacancy to a planar fault", "host": "Re", "host_structure": "hcp", "fault": "I2 stacking fault on (0 0 0 1)", "guest": "interstitial O", "series": ["Interstitials at the I2 stacking fault on (0 0 0 1) in hcp Re"], "definition": "A segregation energy is that of the cell with the guest at a site, less that with it at the reference, 11.6 Å from the fault's middle. A negative one means that the fault binds the guest.", "method": "r²SCAN, with plane waves and PAW, in a fixed periodic cell of 144 sites, in which the faults lie 27 Å apart and the guest 9.6 Å from its images. The learned potential PET-MAD, which knows no charge, relaxed 12 starts, in the empty spheres near the fault and far from it. r²SCAN relaxed every atom from 6 starts, among them the potential's lowest forms, keeping each start's symmetry. The plane waves faded out smoothly about a cutoff of 540 eV, with Gaussian smearing of 0.2 eV, and energies are taken to zero width. It was relaxed on 4×4×1 k-points, and its energy is on 7×7×2. The DFT code's search for lower electronic states ran on each final structure, on the coarser mesh, and included magnetic ones. PBEsol and RPBE repeated the main sites as single points on r²SCAN's structures, at 510 and 510 eV. The structures were scaled by 0.997 for PBEsol and 1.009 for RPBE, which brings the pure host to that functional's own volume. There is no spin–orbit coupling, and no vibration or temperature. Neighbours are listed out to 3.34 Å, or to 1.22 times the nearest one's distance if that is more.", "known_errors": "These segregation energies haven't been checked against measurements. Wider or longer cells, or denser k-meshes, moved the energies of ten substitutional solutes in nonmagnetic elemental metals by 0.005 eV (5%) on average, and at most by 0.02. Larger cells weren't tried in compounds. A search with three times the starts and no symmetry changed one of 13 cases drawn at random, none of them an interstitial, by over 0.01 eV. That was Ni in TiN, by 0.06, which can leave its site in several directions. A metal's expansion is an estimate, corrected by the finer mesh's stress and a guessed stiffness, and can differ by 0.05 Å from its relaxed structure's.", "segregation_energy_on_the_lowest_site_found_in_the_fault's_own_layers_eV": {"r2SCAN": -0.05, "PBEsol": -0.041, "RPBE": -0.074}, "agreement": "The methods agree on the sign. They span 0.033, or 60% of their mean size.", "sites": [{"height_ang": -0.56, "segregation_energy_eV": {"r2SCAN": -0.05, "PBEsol": -0.041, "RPBE": -0.074}, "r2SCAN": {"neighbours_ang": "3 Re at 1.987, 1 Re at 2.003, 6 Re at 3.228, 3 Re at 3.234, 2 Re at 3.239, 1 Re at 3.244", "bader_charge_e": -1.17, "segregation_on_the_coarser_mesh_eV": -0.042}}, {"height_ang": 1.68, "segregation_energy_eV": {"r2SCAN": -0.032}, "r2SCAN": {"neighbours_ang": "1 Re at 1.974, 3 Re at 1.980, 2 Re at 3.219, 3 Re at 3.232, 1 Re at 3.234, 6 Re at 3.245", "bader_charge_e": -1.17, "segregation_on_the_coarser_mesh_eV": -0.027}}, {"height_ang": 2.62, "segregation_energy_eV": {"r2SCAN": -0.024}, "r2SCAN": {"neighbours_ang": "1 Re at 1.936, 3 Re at 1.948, 1 Re at 3.027, 6 Re at 3.164, 2 Re at 3.291, 1 Re at 3.298", "bader_charge_e": -1.16, "segregation_on_the_coarser_mesh_eV": -0.015}}, {"height_ang": 4.09, "segregation_energy_eV": {"r2SCAN": 0.139}, "r2SCAN": {"neighbours_ang": "1 Re at 1.929, 3 Re at 1.946, 1 Re at 3.066, 4 Re at 3.147, 2 Re at 3.152, 3 Re at 3.289", "bader_charge_e": -1.16, "segregation_on_the_coarser_mesh_eV": 0.158}}, {"height_ang": -11.56, "role": "the reference", "stands_at_eV": 0.0, "r2SCAN": {"neighbours_ang": "1 Re at 1.931, 3 Re at 1.946, 1 Re at 3.039, 4 Re at 3.159, 2 Re at 3.166, 3 Re at 3.287", "bader_charge_e": -1.16}}, {"height_ang": -13.39, "segregation_energy_eV": {"r2SCAN": 0.373}, "r2SCAN": {"neighbours_ang": "4 Re at 2.088, 2 Re at 2.095", "bader_charge_e": -1.23, "segregation_on_the_coarser_mesh_eV": 0.322}}], "relaxation_volume_at_the_reference_from_the_cell's_pressure_r2SCAN_ang3": 9.8, "clean_fault_r2SCAN": {"energy_mJ_per_m2": 201, "expansion_along_the_normal_ang": 0.01, "volume_for_each_site_ang3": 14.71}, "perfect_crystal_r2SCAN": {"space_group": "P6_3/mmc (194)", "unstrained_cell_to_which_the_indices_refer": {"a_ang": 2.759, "b_ang": 2.759, "c_ang": 4.461, "alpha": 90.0, "beta": 90.0, "gamma": 120.0}, "bulk_modulus_at_fixed_shape_and_sites_GPa": 387}, "structures_r2SCAN": {"about": "The atoms are those nearest the guest, in Å from it, with z along the fault's normal.", "cell_ang": [[8.276, -4.778, 0.0], [0.0, 9.557, 0.0], [-1.379, -0.796, 26.776]], "at_a_height_of_-0.56_ang": ["O 0.000 0.000 0.000", "Re -1.615 -0.932 -0.685", "Re 0.008 1.864 -0.686", "Re 1.619 -0.925 -0.686", "Re 0.004 0.002 2.003", "Re -1.370 -2.400 1.667", "Re 0.004 -3.181 -0.540", "Re -2.764 0.013 1.667", "Re -2.753 1.594 -0.540", "Re 1.382 -2.397 1.664", "Re -1.385 2.395 1.664", "Re -1.368 0.796 -2.819", "Re 0.005 -1.582 -2.819", "Re 2.763 1.595 -0.537", "Re 1.399 2.398 1.668", "Re 2.776 0.013 1.668", "Re 1.379 0.796 -2.826", "Re -1.398 0.810 3.971", "Re 0.002 -1.615 3.971", "Re 1.404 0.811 3.970", "Re -1.379 4.036 -0.549", "Re 2.806 -3.213 -0.549", "Re -2.793 -1.613 -2.860", "Re 2.806 -1.612 -2.852", "Re 0.007 3.237 -2.852", "Re -4.104 -2.370 1.701", "Re -2.749 -1.587 3.923", "Re 2.754 -1.588 3.920", "Re 0.002 3.179 3.920", "Re -2.730 3.184 -2.821"], "at_the_reference": ["O 0.000 0.000 0.000", "Re -0.004 -0.002 1.931", "Re -1.498 -0.865 -0.892", "Re 0.001 1.729 -0.892", "Re 1.498 -0.864 -0.892", "Re -0.004 -0.002 -3.039", "Re 1.367 2.404 1.525", "Re 2.766 -0.018 1.525", "Re 1.393 -2.391 1.524", "Re -1.374 2.402 1.524", "Re -1.403 -2.394 1.525", "Re -2.774 -0.018 1.525", "Re 0.001 -3.211 -0.696", "Re -2.780 1.606 -0.696", "Re 2.784 1.607 -0.696", "Re 1.407 2.390 -2.973", "Re 2.774 0.024 -2.973", "Re 1.362 -2.420 -2.974", "Re -1.414 2.390 -2.974", "Re -1.372 -2.420 -2.972", "Re -2.781 0.022 -2.972", "Re -1.413 -0.816 3.836", "Re 0.000 1.629 3.836", "Re 1.411 -0.814 3.836", "Re -1.383 3.999 -0.715", "Re 2.772 -3.197 -0.715", "Re 4.158 -0.800 -0.714", "Re 1.386 4.001 -0.714", "Re 2.753 1.589 3.751", "Re 0.001 -3.178 3.753"]}, "run_times": ["r²SCAN relaxation of the perfect crystal, in the DFT code (2 atoms): 23 s on 8 vCPUs (AMD EPYC).", "r²SCAN relaxation of a fault, with single points of it and of the perfect crystal, in the DFT code (12 atoms): 305 s on 16 vCPUs (AMD EPYC).", "a search of a guest's sites and forms on the learned potential PET-MAD (144 atoms): 39 s on 16 vCPUs (Intel Xeon).", "r²SCAN runs of the wide cell without a guest, in the DFT code, 2 runs (144 atoms): 225 to 672 s each on 16 vCPUs (AMD EPYC, Intel Xeon).", "r²SCAN relaxation and single point of a guest at one site, in the DFT code, 6 runs (145 atoms): 3,378 to 5,552 s each on 16 vCPUs (AMD EPYC, Intel Xeon).", "PBEsol search for the perfect crystal's volume, in the DFT code (2 atoms): 11 s on 8 vCPUs (AMD EPYC).", "PBEsol single points on r²SCAN's structures, in the DFT code, 2 runs (145 atoms): 1,847 to 2,373 s each on 16 vCPUs (AMD EPYC 9755, Intel Xeon 6975P-C).", "RPBE search for the perfect crystal's volume, in the DFT code (2 atoms): 14 s on 8 vCPUs (AMD EPYC).", "RPBE single points on r²SCAN's structures, in the DFT code, 2 runs (145 atoms): 2,169 to 2,219 s each on 16 vCPUs (Intel Xeon 6975P-C)."]}